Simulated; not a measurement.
{"material": "P-3m1 Ba₃MgNb₂O₉(0001) on Fd-3m ZnGa₂O₄(111)", "family": "junctions of semiconductors and insulators", "design": {"substrate": "ZnGa2O4", "film": "Ba3MgNb2O9", "fit": 1}, "method": "One abrupt interface between two stoichiometric slabs in vacuum, at 0 K, with the film strained to the substrate. Indices are on the axes of each space group's standard setting. Each crystal was relaxed beforehand in r²SCAN+rVV10 in VASP. The learned potential PET-MAD ranked its faces and endings, and with D3 chose the arrangement, and but for magnetic metals and some other magnets set the film's thinning and inner displacements and each slab's far face, which DFT holds as they are. r²SCAN+rVV10 in our DFT code (PAW, 480 eV, dipole correction) relaxed up to 6 Å on each side of the interface, and the same atoms of each slab alone, for up to three pairs of endings. The values are those of the pair with the highest work of separation less the cost of its two cuts, which is the potential's less what the bare slabs gain in DFT. Band edges are those of the unstrained bulk crystals in HSE06, plus any spin–orbit shift from r²SCAN in VASP, lined up by the atoms' potentials in each slab's middle, and followed to the interface along any field there.", "check_against_measurements": {"summary": "The valence offsets were compared with published measurements on 103 pairs, whatever face was measured, and the conduction offsets on 40, many of them derived from measured gaps. They were 0.91 and 0.93 eV off (root mean square). Half of the valence offsets were within 0.38 eV, but 19 missed by over 1 eV, and the worst by 3.9 eV. Sorted afterwards, those with a face that is said to be made neutral by a partly filled plane, or with a warning of a field, did no better than predicting no change, and those with a gap of over 6 eV were about 1.2 eV off. The work and the dipole are unchecked. About a fifth of the library was added after this comparison: most of its magnets, ordered alloys and semimetals, every crystal of over 24 atoms, and those with Pr, Nd or a noble gas.", "properties": {"valence offset": {"bar": "missed, with a mean error in a change of 0.92 eV, against a bar of 0.35 and 1.76 for predicting no change", "least_change_taken_as_resolved": "0.95 eV"}, "conduction offset": {"bar": "missed, with a mean error in a change of 0.70 eV, against a bar of 0.35 and 1.42 for predicting no change", "least_change_taken_as_resolved": "0.95 eV"}}}, "known_limit": "Our DFT code often warns that a k-mesh, which is shifted off Γ, lacks the crystal's symmetry. For 107 bulk crystals with that warning, the HSE06 gaps were within 0.1 eV of VASP's. Its effect on the slabs is untested.", "warnings": ["Nothing tests how far the two crystals would react in time, or whether this interface could be grown. Other faces, endings or oxygen contents can give very different values."], "caution": "Some of these results are doubtful; see the notes after them.", "substrate": {"formula": "ZnGa2O4", "space_group": "Fd-3m", "lattice_lengths_A": [8.322, 8.322, 8.322], "face": "(111)", "cells_in_the_ending": 2, "outer_planes_before_relaxing": "Ga, Zn₂ at 0.6 Å, O₈ at 1.3 Å, Ga₆ at 2.4 Å", "on_the_relaxed_bare_face": "each element's outermost atom lies at a depth of 0.0 Å for Ga, 0.7 Å for Zn and 0.8 Å for O", "hse06_gap_eV": 4.42, "r2scan_rvv10_gap_without_spin_orbit_coupling_eV": 3.2, "spin_orbit_coupling_included": true, "bare_ionisation_energy_eV": 6.49, "bare_electron_affinity_eV": 2.07}, "film": {"formula": "Ba3MgNb2O9", "space_group": "P-3m1", "lattice_lengths_A": [5.762, 5.762, 7.072], "face": "(0001)", "cells_in_the_ending": 2, "outer_planes_before_relaxing": "Mg, Ba₂O₆ at 1.2 Å, Nb₂ at 2.3 Å", "on_the_relaxed_bare_face": "each element's outermost atom lies at a depth of 0.0 Å for Mg, 0.6 Å for O, 0.7 Å for Ba and 1.6 Å for Nb", "note": "The lattice lengths are the unstrained crystal's, and the bare levels the strained film's.", "hse06_gap_eV": 4.26, "r2scan_rvv10_gap_without_spin_orbit_coupling_eV": 3.29, "spin_orbit_coupling_included": true, "bare_ionisation_energy_eV": 5.13, "bare_electron_affinity_eV": 0.87}, "fit": "2 cells of Ba₃MgNb₂O₉(0001) on 2 of ZnGa₂O₄(111), with [2-1-10] along [1-10], in 60.0 Å² and 202 atoms; the film is strained by +2.1% and +2.1% in the plane and −0.9% along its normal", "values": {"valence_offset_eV": -0.27, "conduction_offset_eV": -0.44, "work_of_separation_J_per_m2": 2.96, "shortest_distance_across_A": 1.93, "interface_dipole_eV": -1.64, "alignment": "staggered (type II), with the lower conduction edge in Ba₃MgNb₂O₉ and the higher valence edge in ZnGa₂O₄"}, "standard_errors": {}, "definitions": {"valence_offset_eV": "The film's valence edge less the substrate's.", "conduction_offset_eV": "The film's conduction edge less the substrate's.", "work_of_separation_J_per_m2": "The energy to part the interface into two relaxed slabs, with the film still strained.", "shortest_distance_across_A": "The shortest distance between an atom of the substrate and one of the film.", "interface_dipole_eV": "How far joining raises the film's levels against the substrate's, from where a common vacuum level puts them."}, "search": ["the learned potential PET-MAD, with D3's dispersion, relaxed 32 placings, and has a work of separation of 2.92 J/m² for this one", "ZnGa₂O₄(111) is made neutral by a partly filled outer plane, and ends, before relaxing and in 2 cells of its face, in Ga, Zn₂ at 0.6 Å, O₈ at 1.3 Å, Ga₆ at 2.4 Å", "Ba₃MgNb₂O₉(0001) is made neutral by a partly filled outer plane, and ends, before relaxing and in 2 cells of its face, in Mg, Ba₂O₆ at 1.2 Å, Nb₂ at 2.3 Å"], "other_endings": [], "bonding": "shortest distance across 1.93 Å (O–Ga, the film's atom first); contacts within 1.17 times their covalent radii and 0.7 Å of both atoms' shortest: O–Ga 3.3 per nm² at 1.93 Å, Mg–O 5.0 per nm² at 1.94–2.14 Å, O–Zn 3.3 per nm² at 2.04–2.08 Å, Ba–O 5.0 per nm² at 2.59–3.29 Å", "structure": {"cell_A": [[-2.942, 5.096, 0.0], [-8.827, -5.096, 0.0], [0.0, 0.0, 53.76]], "symbols": "Ga Zn Zn O O O O O O O O Ga Ga Ga Ga Ga Ga O O O O O O O O Zn Zn Ga Ga Zn Zn O O O O O O O O Ga Ga Ga Ga Ga Ga O O O O O O O O Zn Zn Ga Ga Zn Zn O O O O O O O O Ga Ga Ga Ga Ga Ga O O O O O O O O Zn Zn Ga Ga Zn Zn O O O O O O O O Ga Ga Ga Ga Ga Ga O O O O O O O O Zn Zn Ga Mg Ba Ba O O O O O O Nb Nb Ba O O O Ba O O O Nb Nb O O O O O O Ba Ba Mg Mg Ba Ba O O O O O O Nb Nb Ba O O O Ba O O O Nb Nb O O O O O O Ba Ba Mg Mg Ba Ba O O O O O O Nb Nb Ba O O O Ba O O O Nb Nb O O O O O O Ba Ba Mg", "substrate_atoms": 112, "positions_from_the_learned_potential_A": [[-5.89, 3.39, 7.14], [-8.92, 1.65, 7.84], [-2.86, 1.74, 7.88], [-7.44, -2.47, 8.16], [-7.25, 2.6, 8.01], [-8.8, -0.12, 8.16], [-4.54, 2.58, 8.0], [-10.18, -2.48, 8.21], [-2.98, -0.13, 7.99], [-0.04, -0.02, 8.3], [-5.85, 0.02, 8.31], [-4.49, -0.83, 9.34], [-4.32, 4.3, 9.37], [-5.91, 1.62, 9.34], [-10.25, -0.83, 9.15], [-7.38, -0.87, 9.14], [-8.79, -3.37, 9.15], [-2.94, -1.69, 10.19], [-8.81, -1.69, 10.29], [-7.22, 0.8, 10.47], [-10.45, 0.76, 10.43], [-5.86, -1.56, 10.47], [-1.37, 0.77, 10.47], [-4.5, 0.8, 10.45], [-2.96, 3.53, 10.47], [-5.93, -3.42, 11.1], [-2.9, 1.72, 11.13], [-8.79, -5.08, 11.67], [-5.92, -0.02, 11.7], [-5.88, 3.4, 12.28], [-8.84, -1.7, 12.22], [-4.55, -0.77, 12.95], [-1.34, -0.77, 12.95], [-5.88, 1.54, 12.95], [-10.43, -0.77, 12.95], [-7.22, -0.77, 12.95], [-8.83, -3.55, 12.95], [-8.83, 1.7, 13.06], [-2.94, 1.7, 13.06], [-1.47, 0.85, 14.1], [-7.36, -4.25, 14.1], [-2.94, 3.4, 14.1], [-7.36, 0.85, 14.1], [-4.41, 0.85, 14.1], [-5.88, -1.7, 14.1], [-8.83, -5.1, 15.13], [-5.88, 0.0, 15.13], [-4.28, 2.47, 15.24], [-4.55, -2.63, 15.24], [-2.94, 0.16, 15.24], [-7.22, -2.63, 15.24], [-1.61, 2.47, 15.24], [-8.83, 0.16, 15.24], [-5.88, 3.4, 15.9], [-8.83, -1.7, 15.9], [-5.88, -3.4, 16.5], [-2.94, 1.7, 16.5], [-8.83, -5.1, 17.1], [-5.88, 0.0, 17.1], [-1.61, 0.93, 17.76], [-7.22, -4.17, 17.76], [-2.94, 3.24, 17.76], [-7.49, 0.93, 17.76], [-4.28, 0.93, 17.76], [-5.88, -1.85, 17.76], [-5.88, 3.4, 17.86], [-8.83, -1.7, 17.86], [-7.36, -2.55, 18.9], [-4.41, -2.55, 18.9], [-8.83, 0.0, 18.9], [-4.41, 2.55, 18.9], [-1.47, 2.55, 18.9], [-2.94, -0.0, 18.9], [-5.88, -3.4, 19.94], [-2.94, 1.7, 19.94], [-10.16, -0.93, 20.05], [-1.61, -0.93, 20.05], [-8.83, -3.24, 20.05], [-4.28, -0.93, 20.05], [-7.49, -0.93, 20.05], [-5.88, 1.85, 20.05], [-8.83, -5.09, 20.7], [-5.89, 0.0, 20.7], [-2.94, -1.7, 21.3], [-8.83, -1.7, 21.3], [-5.89, -3.39, 21.88], [-2.93, 1.72, 21.89], [-7.48, -2.47, 22.56], [-4.29, -2.47, 22.56], [-8.82, -0.14, 22.56], [-4.56, 2.62, 22.54], [-10.15, -2.47, 22.54], [-2.95, -0.14, 22.56], [-8.82, -5.09, 22.66], [-5.89, -0.01, 22.69], [-4.39, -0.85, 23.69], [-4.41, 4.25, 23.7], [-5.89, 1.71, 23.7], [-10.3, -0.85, 23.7], [-7.38, -0.85, 23.69], [-8.83, -3.41, 23.72], [-2.95, -1.69, 24.72], [-8.82, -1.68, 24.72], [-7.16, 0.77, 24.91], [-7.53, -4.33, 24.88], [-5.88, -1.58, 24.86], [-1.3, 0.76, 24.88], [-4.61, 0.76, 24.91], [-2.95, 3.46, 24.73], [-8.84, 1.61, 25.35], [-2.93, 1.62, 25.31], [-5.89, -0.23, 26.15], [-5.88, -0.95, 46.62], [-8.99, 0.65, 45.88], [-2.8, 0.83, 45.96], [-8.83, -4.28, 45.86], [-7.41, -1.84, 46.06], [-10.23, -1.84, 45.87], [-5.89, 0.82, 46.07], [-4.49, 3.25, 45.9], [-4.35, -1.84, 46.08], [-8.84, -2.66, 45.0], [-5.85, 2.46, 45.01], [-5.89, -0.96, 43.5], [-7.4, 1.57, 43.71], [-7.31, -3.49, 43.68], [-8.79, -0.92, 43.68], [-2.95, 4.14, 43.75], [-1.5, 1.58, 43.68], [-4.43, 1.56, 43.72], [-2.98, -0.96, 43.72], [-8.84, 0.74, 42.44], [-2.93, 0.75, 42.42], [-5.89, -2.72, 41.39], [-10.24, -0.07, 41.39], [-7.42, -0.07, 41.39], [-2.95, 2.38, 41.39], [-4.36, -0.07, 41.39], [-1.53, -0.07, 41.39], [-8.83, -2.65, 41.36], [-5.89, 2.44, 41.36], [-5.89, -0.96, 40.17], [-2.95, 4.14, 40.17], [-8.83, 0.74, 38.99], [-2.95, 0.74, 38.99], [-8.83, -4.29, 38.96], [-7.42, -1.84, 38.96], [-10.24, -1.83, 38.96], [-5.89, 0.81, 38.96], [-4.48, 3.26, 38.96], [-4.36, -1.83, 38.96], [-8.83, -2.66, 37.93], [-5.89, 2.44, 37.93], [-5.89, -0.96, 36.67], [-7.36, 1.59, 36.67], [-7.36, -3.5, 36.67], [-8.83, -0.96, 36.67], [-2.95, 4.14, 36.67], [-1.47, 1.59, 36.67], [-4.42, 1.59, 36.67], [-2.94, -0.96, 36.67], [-8.83, 0.74, 35.41], [-2.94, 0.74, 35.41], [-5.89, -2.72, 34.39], [-10.24, -0.07, 34.39], [-7.42, -0.07, 34.39], [-2.95, 2.38, 34.39], [-4.36, -0.07, 34.39], [-1.53, -0.07, 34.39], [-8.83, -2.65, 34.35], [-5.89, 2.44, 34.35], [-5.89, -0.96, 33.17], [-2.95, 4.14, 33.17], [-8.83, 0.74, 31.99], [-2.95, 0.74, 31.99], [-8.83, -4.29, 31.95], [-7.42, -1.84, 31.96], [-10.24, -1.83, 31.95], [-5.89, 0.81, 31.95], [-4.48, 3.26, 31.96], [-4.36, -1.83, 31.95], [-8.83, -2.63, 30.92], [-5.89, 2.45, 30.92], [-5.88, -0.94, 29.67], [-7.37, 1.58, 29.68], [-7.29, -3.53, 29.67], [-8.78, -1.03, 29.67], [-2.96, 4.16, 29.67], [-1.52, 1.61, 29.66], [-4.39, 1.62, 29.67], [-2.98, -0.98, 29.68], [-8.84, 0.75, 28.43], [-2.94, 0.79, 28.42], [-5.86, -2.85, 27.31], [-10.26, -0.15, 27.52], [-7.3, -0.15, 27.46], [-2.97, 2.3, 27.3], [-4.47, -0.11, 27.46], [-1.51, -0.11, 27.52], [-8.82, -2.45, 27.19], [-5.9, 2.69, 27.24], [-2.94, 4.77, 26.16]], "relaxed_positions_A": [[-5.89, 3.39, 7.14], [-8.92, 1.65, 7.84], [-2.86, 1.74, 7.88], [-7.44, -2.47, 8.16], [-7.25, 2.6, 8.01], [-8.8, -0.12, 8.16], [-4.54, 2.58, 8.0], [-10.18, -2.48, 8.21], [-2.98, -0.13, 7.99], [-0.04, -0.02, 8.3], [-5.85, 0.02, 8.31], [-4.49, -0.83, 9.34], [-4.32, 4.3, 9.37], [-5.91, 1.62, 9.34], [-10.25, -0.83, 9.15], [-7.38, -0.87, 9.14], [-8.79, -3.37, 9.15], [-2.94, -1.69, 10.19], [-8.81, -1.69, 10.29], [-7.22, 0.8, 10.47], [-10.45, 0.76, 10.43], [-5.86, -1.56, 10.47], [-1.37, 0.77, 10.47], [-4.5, 0.8, 10.45], [-2.96, 3.53, 10.47], [-5.93, -3.42, 11.1], [-2.9, 1.72, 11.13], [-8.79, -5.08, 11.67], [-5.92, -0.02, 11.7], [-5.88, 3.4, 12.28], [-8.84, -1.7, 12.22], [-4.55, -0.77, 12.95], [-1.34, -0.77, 12.95], [-5.88, 1.54, 12.95], [-10.43, -0.77, 12.95], [-7.22, -0.77, 12.95], [-8.83, -3.55, 12.95], [-8.83, 1.7, 13.06], [-2.94, 1.7, 13.06], [-1.47, 0.85, 14.1], [-7.36, -4.25, 14.1], [-2.94, 3.4, 14.1], [-7.36, 0.85, 14.1], [-4.41, 0.85, 14.1], [-5.88, -1.7, 14.1], [-8.83, -5.1, 15.13], [-5.88, 0.0, 15.13], [-4.28, 2.47, 15.24], [-4.55, -2.63, 15.24], [-2.94, 0.16, 15.24], [-7.22, -2.63, 15.24], [-1.61, 2.47, 15.24], [-8.83, 0.16, 15.24], [-5.88, 3.4, 15.9], [-8.83, -1.7, 15.9], [-5.88, -3.4, 16.5], [-2.94, 1.7, 16.5], [-8.83, -5.1, 17.1], [-5.88, 0.0, 17.1], [-1.61, 0.93, 17.76], [-7.22, -4.17, 17.76], [-2.94, 3.24, 17.76], [-7.49, 0.93, 17.76], [-4.28, 0.93, 17.76], [-5.88, -1.85, 17.76], [-5.88, 3.4, 17.86], [-8.83, -1.7, 17.86], [-7.36, -2.55, 18.9], [-4.41, -2.55, 18.9], [-8.83, 0.0, 18.9], [-4.41, 2.55, 18.9], [-1.47, 2.55, 18.9], [-2.94, 0.0, 18.9], [-5.88, -3.4, 19.94], [-2.94, 1.7, 19.94], [-10.16, -0.93, 20.05], [-1.61, -0.93, 20.05], [-8.83, -3.24, 20.05], [-4.28, -0.93, 20.05], [-7.49, -0.93, 20.05], [-5.88, 1.85, 20.05], [-8.83, -5.09, 20.71], [-5.89, 0.0, 20.71], [-2.94, -1.7, 21.3], [-8.83, -1.7, 21.3], [-5.89, -3.39, 21.89], [-2.93, 1.72, 21.9], [-7.48, -2.47, 22.56], [-4.29, -2.47, 22.56], [-8.82, -0.14, 22.56], [-4.56, 2.62, 22.54], [-10.15, -2.47, 22.54], [-2.95, -0.14, 22.56], [-8.82, -5.09, 22.66], [-5.89, -0.01, 22.69], [-4.39, -0.85, 23.69], [-4.41, 4.25, 23.71], [-5.88, 1.71, 23.7], [-10.3, -0.86, 23.7], [-7.38, -0.86, 23.69], [-8.83, -3.41, 23.72], [-2.95, -1.69, 24.72], [-8.82, -1.69, 24.72], [-7.16, 0.77, 24.91], [-7.52, -4.33, 24.88], [-5.88, -1.58, 24.86], [-1.3, 0.76, 24.87], [-4.61, 0.76, 24.9], [-2.94, 3.45, 24.73], [-8.84, 1.61, 25.36], [-2.93, 1.62, 25.32], [-5.89, -0.23, 26.15], [-5.87, -0.94, 46.61], [-8.99, 0.66, 45.88], [-2.8, 0.84, 45.95], [-8.83, -4.27, 45.86], [-7.41, -1.83, 46.05], [-10.23, -1.83, 45.87], [-5.89, 0.83, 46.07], [-4.48, 3.26, 45.9], [-4.35, -1.83, 46.07], [-8.84, -2.65, 44.99], [-5.85, 2.47, 45.01], [-5.88, -0.94, 43.5], [-7.4, 1.58, 43.71], [-7.31, -3.48, 43.68], [-8.79, -0.91, 43.68], [-2.95, 4.15, 43.75], [-1.5, 1.59, 43.67], [-4.43, 1.57, 43.71], [-2.98, -0.95, 43.71], [-8.83, 0.75, 42.43], [-2.93, 0.76, 42.42], [-5.89, -2.71, 41.39], [-10.24, -0.06, 41.39], [-7.41, -0.06, 41.39], [-2.95, 2.39, 41.39], [-4.36, -0.06, 41.39], [-1.53, -0.06, 41.39], [-8.83, -2.64, 41.36], [-5.88, 2.45, 41.36], [-5.89, -0.95, 40.17], [-2.94, 4.15, 40.17], [-8.83, 0.75, 38.99], [-2.94, 0.75, 38.99], [-8.83, -4.28, 38.95], [-7.42, -1.83, 38.96], [-10.24, -1.82, 38.95], [-5.88, 0.82, 38.95], [-4.47, 3.27, 38.96], [-4.36, -1.82, 38.95], [-8.83, -2.64, 37.93], [-5.89, 2.45, 37.93], [-5.89, -0.94, 36.67], [-7.36, 1.6, 36.67], [-7.36, -3.49, 36.67], [-8.82, -0.95, 36.67], [-2.94, 4.15, 36.67], [-1.47, 1.6, 36.67], [-4.41, 1.6, 36.67], [-2.94, -0.95, 36.67], [-8.83, 0.75, 35.41], [-2.94, 0.75, 35.41], [-5.89, -2.71, 34.38], [-10.24, -0.06, 34.39], [-7.41, -0.06, 34.38], [-2.95, 2.39, 34.38], [-4.36, -0.06, 34.39], [-1.53, -0.06, 34.38], [-8.83, -2.64, 34.35], [-5.88, 2.45, 34.35], [-5.89, -0.95, 33.17], [-2.94, 4.15, 33.17], [-8.83, 0.75, 31.98], [-2.94, 0.75, 31.98], [-8.83, -4.28, 31.95], [-7.42, -1.83, 31.95], [-10.24, -1.82, 31.95], [-5.88, 0.82, 31.95], [-4.47, 3.27, 31.95], [-4.36, -1.82, 31.95], [-8.83, -2.62, 30.93], [-5.89, 2.46, 30.92], [-5.88, -0.93, 29.68], [-7.37, 1.59, 29.67], [-7.3, -3.52, 29.67], [-8.78, -1.02, 29.67], [-2.96, 4.17, 29.68], [-1.53, 1.62, 29.66], [-4.4, 1.64, 29.66], [-2.98, -0.96, 29.67], [-8.83, 0.75, 28.44], [-2.94, 0.8, 28.43], [-5.85, -2.85, 27.3], [-10.25, -0.15, 27.52], [-7.3, -0.15, 27.46], [-2.97, 2.3, 27.29], [-4.47, -0.11, 27.46], [-1.51, -0.1, 27.52], [-8.81, -2.46, 27.2], [-5.9, 2.7, 27.25], [-2.94, 4.76, 26.17]], "largest_force_eV_per_A": 0.02}, "notes_on_the_results": {"warnings": ["Alone, the slab of ZnGa₂O₄ carries a field, by which its bare levels were moved 0.12 eV.", "Alone, the slab of ZnGa₂O₄ has states deep in its gap, as a face that isn't fully reconstructed does. Its bare levels, the dipole and the work may therefore be far from a real surface's, and so may the line-up where the crystals hardly bond.", "Ba₃MgNb₂O₉'s bare levels, and so the dipole, are those of its partly filled plane, and may be far from a real surface's. So may the line-up, where the crystals hardly bond.", "The crystals have begun to react or mix, and the values include that. These atoms have lost at least half of their shortest bonds to their own crystal, and are bonded to the other: 1 O of Ba₃MgNb₂O₉ (from Mg to Zn)."]}, "run_times": ["structure search with the learned potential PET-MAD and D3 (202 atoms): 733 s on 16 vCPUs (AMD EPYC).", "r²SCAN+rVV10 potentials and edges of a bulk crystal in our DFT code, 2 runs (14 to 15 atoms): 4 to 8 s each on 16 vCPUs (AMD EPYC).", "HSE06 band edges of a bulk crystal in our DFT code, 2 runs (14 to 15 atoms): 10 to 18 s each on 16 vCPUs (AMD EPYC, Intel Xeon).", "r²SCAN+rVV10 relaxation of a slab in our DFT code, 3 runs (90 to 202 atoms): 73 to 760 s each on 16 vCPUs (AMD EPYC).", "r²SCAN+rVV10 single point of a slab in our DFT code, 3 runs (90 to 202 atoms): 35 to 205 s each on 16 vCPUs (AMD EPYC)."]}